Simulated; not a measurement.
{"material": "P-6m2 InSe(0001) on R-3m LiCoO₂(10-14)", "family": "junctions of semiconductors and insulators", "design": {"substrate": "LiCoO2", "film": "InSe P-6m2", "fit": 1}, "method": "One abrupt interface between two stoichiometric slabs in vacuum, at 0 K, with the film strained to the substrate. Indices are on the axes of each space group's standard setting. Each crystal was relaxed beforehand in r²SCAN+rVV10 in VASP. The learned potential PET-MAD ranked its faces and endings, and with D3 chose the arrangement, and but for magnetic metals and some other magnets set the film's thinning and inner displacements and each slab's far face, which DFT holds as they are. r²SCAN+rVV10 in our DFT code (PAW, 480 eV, dipole correction) relaxed up to 6 Å on each side of the interface, and the same atoms of each slab alone, for up to three pairs of endings. The values are those of the pair with the highest work of separation less the cost of its two cuts, which is the potential's less what the bare slabs gain in DFT. Band edges are those of the unstrained bulk crystals in HSE06, plus any spin–orbit shift from r²SCAN in VASP, lined up by the atoms' potentials in each slab's middle, and followed to the interface along any field there.", "check_against_measurements": {"summary": "The valence offsets were compared with published measurements on 103 pairs, whatever face was measured, and the conduction offsets on 40, many of them derived from measured gaps. They were 0.91 and 0.93 eV off (root mean square). Half of the valence offsets were within 0.38 eV, but 19 missed by over 1 eV, and the worst by 3.9 eV. Sorted afterwards, those with a face that is said to be made neutral by a partly filled plane, or with a warning of a field, did no better than predicting no change, and those with a gap of over 6 eV were about 1.2 eV off. The work and the dipole are unchecked. About a fifth of the library was added after this comparison: most of its magnets, ordered alloys and semimetals, every crystal of over 24 atoms, and those with Pr, Nd or a noble gas.", "properties": {"valence offset": {"bar": "missed, with a mean error in a change of 0.92 eV, against a bar of 0.35 and 1.76 for predicting no change", "least_change_taken_as_resolved": "0.95 eV"}, "conduction offset": {"bar": "missed, with a mean error in a change of 0.70 eV, against a bar of 0.35 and 1.42 for predicting no change", "least_change_taken_as_resolved": "0.95 eV"}}}, "known_limit": "Our DFT code often warns that a k-mesh, which is shifted off Γ, lacks the crystal's symmetry. For 107 bulk crystals with that warning, the HSE06 gaps were within 0.1 eV of VASP's. Its effect on the slabs is untested.", "warnings": ["LiCoO₂ is taken to have no magnetic order, and so has no spin here, whether or not r²SCAN would give it a moment.", "Nothing tests how far the two crystals would react in time, or whether this interface could be grown. Other faces, endings or oxygen contents can give very different values."], "substrate": {"formula": "LiCoO2", "space_group": "R-3m", "lattice_lengths_A": [2.803, 2.803, 13.86], "face": "(10-14)", "cells_in_the_ending": 1, "outer_planes_before_relaxing": "LiCoO₂, LiCoO₂ at 2.1 Å", "on_the_relaxed_bare_face": "each element's outermost atom lies at a depth of 0.0 Å for O, 0.0 Å for Li and 0.1 Å for Co", "hse06_gap_eV": 4.25, "r2scan_rvv10_gap_without_spin_orbit_coupling_eV": 1.92, "spin_orbit_coupling_included": false, "bare_ionisation_energy_eV": 6.38, "bare_electron_affinity_eV": 2.13}, "film": {"formula": "InSe", "space_group": "P-6m2", "lattice_lengths_A": [4.026, 4.026, 16.891], "face": "(0001)", "cells_in_the_ending": 1, "outer_planes_before_relaxing": "Se, In at 1.3 Å", "on_the_relaxed_bare_face": "each element's outermost atom lies at a depth of 0.0 Å for Se and 1.3 Å for In", "note": "The lattice lengths are the unstrained crystal's, and the bare levels the strained film's.", "hse06_gap_eV": 1.1, "r2scan_rvv10_gap_without_spin_orbit_coupling_eV": 0.79, "spin_orbit_coupling_included": true, "bare_ionisation_energy_eV": 5.61, "bare_electron_affinity_eV": 4.51}, "fit": "6 cells of InSe(0001) on 5 of LiCoO₂(10-14), with [1-210] along [04-4-1], in 79.1 Å² and 276 atoms; the film is strained by −1.2% and −5.0% in the plane and +2.2% along its normal", "values": {"valence_offset_eV": 0.84, "conduction_offset_eV": -2.31, "work_of_separation_J_per_m2": 0.36, "shortest_distance_across_A": 2.97, "interface_dipole_eV": 0.07, "alignment": "straddling (type I), with the lower conduction edge in InSe and the higher valence edge in InSe"}, "standard_errors": {}, "definitions": {"valence_offset_eV": "The film's valence edge less the substrate's.", "conduction_offset_eV": "The film's conduction edge less the substrate's.", "work_of_separation_J_per_m2": "The energy to part the interface into two relaxed slabs, with the film still strained.", "shortest_distance_across_A": "The shortest distance between an atom of the substrate and one of the film.", "interface_dipole_eV": "How far joining raises the film's levels against the substrate's, from where a common vacuum level puts them."}, "search": ["the learned potential PET-MAD, with D3's dispersion, relaxed 32 placings, and has a work of separation of 0.39 J/m² for this one", "LiCoO₂ ends, before relaxing and in one cell of its face, in LiCoO₂, LiCoO₂ at 2.1 Å", "InSe ends, before relaxing and in one cell of its face, in Se, In at 1.3 Å"], "other_endings": [], "bonding": "shortest distance across 2.97 Å (Se–Co, the film's atom first); contacts within 1.17 times their covalent radii and 0.7 Å of both atoms' shortest: none", "structure": {"cell_A": [[-5.606, 5.641, 0.0], [-8.409, -5.641, 0.0], [0.0, 0.0, 64.0]], "symbols": "O Li Co O O Li Co O O Li Co O O Li Co O O Li Co O O Li Co O O Li Co O O Li Co O O Li Co O O Li Co O O Li Co O O Li Co O O Li Co O O Li Co O O Li Co O O Li Co O O Li Co O O Li Co O O Li Co O O Li Co O O Li Co O O Li Co O O Li Co O O Li Co O O Li Co O O Li Co O O Li Co O O Li Co O O Li Co O O Li Co O O Li Co O O Li Co O O Li Co O O Li Co O O Li Co O O Li Co O O Li Co O O Li Co O O Li Co O O Li Co O O Li Co O O Li Co O O Li Co O O Li Co O O Li Co O Se In In Se Se In In Se Se In In Se Se In In Se Se In In Se Se In In Se Se In In Se Se In In Se Se In In Se Se In In Se Se In In Se Se In In Se Se In In Se Se In In Se Se In In Se Se In In Se Se In In Se Se In In Se Se In In Se Se In In Se Se In In Se Se In In Se Se In In Se Se In In Se", "substrate_atoms": 180, "positions_from_the_learned_potential_A": [[-9.81, 1.71, 6.85], [-11.21, 0.21, 6.85], [-5.61, -2.7, 6.95], [-4.2, -1.37, 6.96], [-5.61, -2.56, 8.78], [-9.81, 1.5, 8.85], [-4.2, -1.28, 8.88], [-8.41, 0.01, 8.98], [-4.2, -1.2, 10.81], [-5.61, -2.72, 10.89], [-11.21, 0.1, 10.89], [-9.81, 1.4, 10.96], [-11.21, 0.2, 12.8], [-4.2, -1.32, 12.88], [-9.81, 1.5, 12.88], [-8.41, 2.8, 12.95], [-9.81, 1.59, 14.79], [-11.21, 0.07, 14.86], [-5.61, -2.75, 14.86], [-4.2, -1.45, 14.94], [-5.61, -2.66, 16.77], [-9.81, 1.46, 16.85], [-4.2, -1.36, 16.85], [-2.8, -0.06, 16.93], [-4.2, -1.27, 18.76], [-5.62, -2.8, 18.82], [-11.21, 0.03, 18.84], [-9.81, 1.32, 18.91], [-11.21, 0.12, 20.75], [-4.2, -1.36, 20.85], [-9.81, 1.41, 20.83], [-8.41, 2.68, 20.91], [-9.81, 1.52, 22.74], [-11.2, -0.09, 22.97], [-5.6, -2.81, 22.75], [-4.2, -1.57, 22.79], [-7.01, 1.71, 6.85], [-8.41, 0.21, 6.85], [-8.41, 2.95, 6.95], [-7.01, 4.27, 6.96], [-8.41, 3.08, 8.78], [-7.01, 1.5, 8.85], [-7.01, 4.37, 8.88], [-5.61, 0.01, 8.98], [-7.01, 4.44, 10.81], [-8.41, 2.92, 10.89], [-8.41, 0.1, 10.89], [-7.01, 1.4, 10.96], [-8.41, 0.2, 12.8], [-7.01, 4.32, 12.88], [-7.01, 1.5, 12.88], [-5.61, 2.8, 12.95], [-7.01, 1.59, 14.79], [-8.41, 0.07, 14.86], [-8.41, 2.89, 14.86], [-7.01, 4.19, 14.94], [-8.41, 2.98, 16.77], [-7.01, 1.46, 16.85], [-7.01, 4.28, 16.85], [-5.61, 5.58, 16.93], [-7.01, 4.37, 18.76], [-8.41, 2.84, 18.81], [-8.41, 0.02, 18.84], [-7.01, 1.32, 18.9], [-8.41, 0.12, 20.74], [-7.01, 4.28, 20.89], [-7.01, 1.41, 20.82], [-5.6, 2.69, 20.93], [-7.01, 1.5, 22.72], [-8.4, -0.09, 22.88], [-8.41, 2.82, 22.74], [-7.01, 4.06, 22.86], [-4.2, 1.71, 6.85], [-5.61, 0.21, 6.85], [-5.61, 2.95, 6.95], [-12.61, -1.37, 6.96], [-5.61, 3.08, 8.78], [-4.21, 1.5, 8.85], [-12.61, -1.28, 8.88], [-2.8, 0.01, 8.98], [-12.61, -1.2, 10.81], [-5.61, 2.92, 10.89], [-5.61, 0.1, 10.89], [-4.2, 1.4, 10.96], [-5.61, 0.2, 12.8], [-12.61, -1.32, 12.88], [-4.2, 1.5, 12.88], [-2.8, 2.8, 12.95], [-4.2, 1.59, 14.79], [-5.61, 0.07, 14.86], [-5.61, 2.89, 14.86], [-4.2, 4.19, 14.94], [-5.61, 2.98, 16.77], [-4.2, 1.46, 16.85], [-12.61, -1.36, 16.85], [-11.21, -0.06, 16.93], [-12.61, -1.27, 18.77], [-5.61, 2.85, 18.82], [-5.6, 0.03, 18.84], [-4.2, 1.33, 18.92], [-5.6, 0.13, 20.74], [-12.6, -1.37, 20.92], [-4.2, 1.41, 20.85], [-2.8, 2.7, 20.99], [-4.22, 1.49, 22.76], [-5.6, -0.09, 22.86], [-5.61, 2.82, 22.77], [-4.22, 4.06, 22.9], [-9.81, -3.94, 6.85], [-2.8, 0.21, 6.85], [-11.21, -2.7, 6.95], [-9.81, -1.37, 6.96], [-11.21, -2.56, 8.78], [-9.81, -4.14, 8.85], [-9.81, -1.28, 8.88], [-8.41, -5.63, 8.98], [-9.81, -1.2, 10.81], [-11.21, -2.72, 10.89], [-2.8, 0.1, 10.89], [-1.4, 1.4, 10.96], [-2.8, 0.2, 12.8], [-9.81, -1.32, 12.88], [-9.81, -4.14, 12.88], [-8.41, -2.84, 12.95], [-9.81, -4.05, 14.79], [-2.8, 0.07, 14.86], [-11.21, -2.75, 14.86], [-9.81, -1.45, 14.94], [-11.21, -2.66, 16.77], [-9.81, -4.18, 16.85], [-9.81, -1.36, 16.85], [-8.41, -0.06, 16.93], [-9.81, -1.27, 18.76], [-11.21, -2.8, 18.83], [-2.8, 0.03, 18.85], [-1.4, 1.33, 18.94], [-2.8, 0.13, 20.75], [-9.83, -1.39, 20.93], [-9.81, -4.23, 20.87], [-8.41, -2.95, 20.98], [-9.8, -4.14, 22.79], [-2.81, -0.09, 22.9], [-2.81, 2.8, 22.85], [-9.82, -1.57, 22.9], [-7.01, -3.94, 6.85], [-8.41, -5.43, 6.85], [-8.41, -2.7, 6.95], [-7.01, -1.37, 6.96], [-8.41, -2.56, 8.78], [-7.01, -4.14, 8.85], [-7.01, -1.28, 8.88], [-11.21, 0.01, 8.98], [-7.01, -1.2, 10.81], [-8.41, -2.72, 10.89], [-8.41, -5.54, 10.89], [-7.01, -4.24, 10.96], [-8.41, -5.44, 12.8], [-7.01, -1.32, 12.88], [-7.01, -4.14, 12.88], [-5.61, -2.84, 12.95], [-7.01, -4.05, 14.79], [-8.41, -5.57, 14.86], [-8.41, -2.75, 14.86], [-7.01, -1.45, 14.94], [-8.41, -2.66, 16.77], [-7.01, -4.18, 16.85], [-7.01, -1.36, 16.85], [-5.61, -0.06, 16.93], [-7.0, -1.27, 18.76], [-8.42, -2.81, 18.83], [-8.41, -5.61, 18.85], [-7.01, -4.31, 18.93], [-8.41, -5.52, 20.76], [-7.03, -1.38, 20.88], [-7.01, -4.23, 20.86], [-5.61, -2.96, 20.92], [-6.99, -4.13, 22.77], [-5.61, 5.56, 22.96], [-8.4, -2.81, 22.84], [-6.99, -1.55, 22.84], [-5.8, -2.92, 57.15], [-7.37, -4.52, 55.82], [-7.37, -4.51, 53.04], [-5.8, -2.92, 51.71], [-10.77, 0.54, 48.53], [-5.81, -2.93, 47.19], [-5.81, -2.93, 44.41], [-10.78, 0.54, 43.08], [-5.8, -2.92, 39.9], [-7.37, -4.51, 38.56], [-7.37, -4.51, 35.78], [-5.8, -2.92, 34.45], [-10.77, 0.54, 31.27], [-5.81, -2.94, 29.95], [-5.82, -2.95, 27.17], [-10.76, 0.54, 25.83], [-9.53, -3.86, 57.15], [-2.7, 0.18, 55.82], [-2.7, 0.19, 53.04], [-9.53, -3.86, 51.71], [-6.1, 5.24, 48.53], [-9.55, -3.87, 47.19], [-9.55, -3.87, 44.41], [-6.1, 5.24, 43.08], [-9.53, -3.86, 39.9], [-2.7, 0.19, 38.56], [-2.7, 0.19, 35.78], [-9.53, -3.86, 34.45], [-6.1, 5.24, 31.27], [-9.55, -3.87, 29.95], [-9.54, -3.88, 27.18], [-6.09, 5.24, 25.86], [-4.86, 0.84, 57.15], [-6.44, -0.76, 55.82], [-6.44, -0.75, 53.04], [-4.86, 0.85, 51.71], [-4.23, -1.34, 48.53], [-4.87, 0.83, 47.19], [-4.88, 0.83, 44.41], [-4.24, -1.34, 43.08], [-4.86, 0.84, 39.9], [-6.44, -0.75, 38.56], [-6.44, -0.75, 35.78], [-4.86, 0.85, 34.45], [-4.23, -1.34, 31.27], [-4.87, 0.83, 29.95], [-4.85, 0.84, 27.16], [-4.23, -1.35, 25.86], [-8.6, -0.1, 57.15], [-10.18, -1.7, 55.82], [-10.18, -1.69, 53.04], [-8.6, -0.09, 51.71], [-7.97, -2.28, 48.53], [-8.61, -0.11, 47.19], [-8.62, -0.11, 44.41], [-7.97, -2.28, 43.08], [-8.6, -0.1, 39.9], [-10.18, -1.69, 38.56], [-10.18, -1.69, 35.78], [-8.6, -0.09, 34.45], [-7.97, -2.28, 31.27], [-8.61, -0.12, 29.94], [-8.6, -0.15, 27.14], [-7.97, -2.33, 25.78], [-12.34, -1.04, 57.15], [-5.5, 3.0, 55.82], [-5.51, 3.01, 53.04], [-12.34, -1.03, 51.71], [-3.3, 2.42, 48.53], [-12.35, -1.05, 47.19], [-12.35, -1.05, 44.41], [-3.3, 2.42, 43.08], [-12.34, -1.04, 39.9], [-5.51, 3.01, 38.56], [-5.51, 3.01, 35.78], [-12.34, -1.03, 34.45], [-3.3, 2.42, 31.27], [-12.35, -1.06, 29.95], [-12.32, -1.06, 27.17], [-3.25, 2.44, 25.79], [-7.66, 3.66, 57.15], [-9.24, 2.06, 55.82], [-9.24, 2.07, 53.04], [-7.67, 3.67, 51.71], [-7.03, 1.48, 48.53], [-7.68, 3.65, 47.19], [-7.68, 3.65, 44.41], [-7.04, 1.48, 43.08], [-7.66, 3.66, 39.9], [-9.24, 2.07, 38.56], [-9.24, 2.07, 35.78], [-7.67, 3.67, 34.45], [-7.03, 1.48, 31.27], [-7.68, 3.64, 29.96], [-7.68, 3.64, 27.19], [-7.03, 1.49, 25.82]], "relaxed_positions_A": [[-9.81, 1.71, 6.85], [-11.21, 0.21, 6.85], [-5.61, -2.7, 6.95], [-4.2, -1.37, 6.96], [-5.61, -2.56, 8.78], [-9.81, 1.5, 8.85], [-4.2, -1.28, 8.88], [-8.41, 0.01, 8.98], [-4.2, -1.2, 10.81], [-5.61, -2.72, 10.89], [-11.21, 0.1, 10.89], [-9.81, 1.4, 10.96], [-11.21, 0.2, 12.8], [-4.2, -1.32, 12.88], [-9.81, 1.5, 12.88], [-8.41, 2.8, 12.95], [-9.81, 1.59, 14.79], [-11.21, 0.07, 14.86], [-5.61, -2.75, 14.86], [-4.2, -1.45, 14.94], [-5.61, -2.66, 16.77], [-9.81, 1.46, 16.85], [-4.2, -1.36, 16.85], [-2.8, -0.06, 16.93], [-4.2, -1.26, 18.76], [-5.61, -2.79, 18.81], [-11.22, 0.03, 18.84], [-9.81, 1.33, 18.91], [-11.21, 0.13, 20.75], [-4.2, -1.36, 20.83], [-9.81, 1.42, 20.83], [-8.41, 2.7, 20.91], [-9.81, 1.52, 22.73], [-11.21, -0.07, 22.87], [-5.6, -2.79, 22.76], [-4.2, -1.56, 22.79], [-7.01, 1.71, 6.85], [-8.41, 0.21, 6.85], [-8.41, 2.95, 6.95], [-7.01, 4.27, 6.96], [-8.41, 3.08, 8.78], [-7.01, 1.5, 8.85], [-7.01, 4.37, 8.88], [-5.61, 0.01, 8.98], [-7.01, 4.44, 10.81], [-8.41, 2.92, 10.89], [-8.41, 0.1, 10.89], [-7.01, 1.4, 10.96], [-8.41, 0.2, 12.8], [-7.01, 4.32, 12.88], [-7.01, 1.5, 12.88], [-5.61, 2.8, 12.95], [-7.01, 1.59, 14.79], [-8.41, 0.07, 14.86], [-8.41, 2.89, 14.86], [-7.01, 4.19, 14.94], [-8.41, 2.98, 16.77], [-7.01, 1.46, 16.85], [-7.01, 4.28, 16.85], [-5.61, 5.58, 16.93], [-7.01, 4.38, 18.76], [-8.41, 2.85, 18.81], [-8.41, 0.03, 18.84], [-7.01, 1.33, 18.9], [-8.41, 0.13, 20.74], [-7.0, 4.28, 20.86], [-7.01, 1.42, 20.82], [-5.6, 2.7, 20.93], [-7.01, 1.51, 22.71], [-8.41, -0.07, 22.82], [-8.41, 2.84, 22.75], [-7.02, 4.07, 22.86], [-4.2, 1.71, 6.85], [-5.61, 0.21, 6.85], [-5.61, 2.95, 6.95], [-12.61, -1.37, 6.96], [-5.61, 3.08, 8.78], [-4.21, 1.5, 8.85], [-12.61, -1.28, 8.88], [-2.8, 0.01, 8.98], [-12.61, -1.2, 10.81], [-5.61, 2.92, 10.89], [-5.61, 0.1, 10.89], [-4.2, 1.4, 10.96], [-5.61, 0.2, 12.8], [-12.61, -1.32, 12.88], [-4.2, 1.5, 12.88], [-2.8, 2.8, 12.95], [-4.2, 1.59, 14.79], [-5.61, 0.07, 14.86], [-5.61, 2.89, 14.86], [-4.2, 4.19, 14.94], [-5.61, 2.98, 16.77], [-4.2, 1.46, 16.85], [-12.61, -1.36, 16.85], [-11.21, -0.06, 16.93], [-12.62, -1.26, 18.76], [-5.6, 2.85, 18.82], [-5.6, 0.04, 18.84], [-4.2, 1.34, 18.92], [-5.6, 0.14, 20.73], [-12.61, -1.37, 20.89], [-4.2, 1.43, 20.85], [-2.8, 2.71, 20.98], [-4.22, 1.51, 22.75], [-5.61, -0.07, 22.81], [-5.61, 2.84, 22.77], [-4.22, 4.07, 22.89], [-9.81, -3.94, 6.85], [-2.8, 0.21, 6.85], [-11.21, -2.7, 6.95], [-9.81, -1.37, 6.96], [-11.21, -2.56, 8.78], [-9.81, -4.14, 8.85], [-9.81, -1.28, 8.88], [-8.41, -5.63, 8.98], [-9.81, -1.2, 10.81], [-11.21, -2.72, 10.89], [-2.8, 0.1, 10.89], [-1.4, 1.4, 10.96], [-2.8, 0.2, 12.8], [-9.81, -1.32, 12.88], [-9.81, -4.14, 12.88], [-8.41, -2.84, 12.95], [-9.81, -4.05, 14.79], [-2.8, 0.07, 14.86], [-11.21, -2.75, 14.86], [-9.81, -1.45, 14.94], [-11.21, -2.66, 16.77], [-9.81, -4.18, 16.85], [-9.81, -1.36, 16.85], [-8.41, -0.06, 16.93], [-9.81, -1.27, 18.76], [-11.21, -2.79, 18.82], [-2.8, 0.04, 18.84], [-1.4, 1.34, 18.93], [-2.8, 0.14, 20.75], [-9.82, -1.38, 20.9], [-9.81, -4.21, 20.87], [-8.41, -2.93, 20.97], [-9.81, -4.13, 22.78], [-2.8, -0.07, 22.82], [-2.81, 2.83, 22.83], [-9.82, -1.56, 22.9], [-7.01, -3.94, 6.85], [-8.41, -5.43, 6.85], [-8.41, -2.7, 6.95], [-7.01, -1.37, 6.96], [-8.41, -2.56, 8.78], [-7.01, -4.14, 8.85], [-7.01, -1.28, 8.88], [-11.21, 0.01, 8.98], [-7.01, -1.2, 10.81], [-8.41, -2.72, 10.89], [-8.41, -5.54, 10.89], [-7.01, -4.24, 10.96], [-8.41, -5.44, 12.8], [-7.01, -1.32, 12.88], [-7.01, -4.14, 12.88], [-5.61, -2.84, 12.95], [-7.01, -4.05, 14.79], [-8.41, -5.57, 14.86], [-8.41, -2.75, 14.86], [-7.01, -1.45, 14.94], [-8.41, -2.66, 16.77], [-7.01, -4.18, 16.85], [-7.01, -1.36, 16.85], [-5.61, -0.06, 16.93], [-7.01, -1.26, 18.76], [-8.41, -2.79, 18.82], [-8.41, -5.6, 18.85], [-7.01, -4.31, 18.93], [-8.41, -5.51, 20.75], [-7.02, -1.37, 20.86], [-7.01, -4.22, 20.85], [-5.61, -2.95, 20.92], [-7.0, -4.12, 22.76], [-5.61, 5.57, 22.87], [-8.4, -2.79, 22.83], [-6.99, -1.54, 22.84], [-5.79, -2.93, 57.12], [-7.37, -4.52, 55.79], [-7.37, -4.51, 53.01], [-5.79, -2.92, 51.68], [-10.76, 0.54, 48.5], [-5.8, -2.94, 47.16], [-5.81, -2.94, 44.38], [-10.77, 0.54, 43.05], [-5.79, -2.92, 39.87], [-7.37, -4.52, 38.53], [-7.37, -4.51, 35.75], [-5.79, -2.92, 34.42], [-10.76, 0.54, 31.24], [-5.81, -2.94, 29.9], [-5.83, -2.94, 27.12], [-10.76, 0.55, 25.78], [-9.53, -3.87, 57.12], [-2.69, 0.18, 55.79], [-2.7, 0.19, 53.01], [-9.53, -3.86, 51.68], [-6.09, 5.24, 48.5], [-9.54, -3.88, 47.16], [-9.54, -3.88, 44.38], [-6.1, 5.24, 43.05], [-9.53, -3.86, 39.87], [-2.7, 0.18, 38.53], [-2.7, 0.19, 35.75], [-9.53, -3.86, 34.42], [-6.09, 5.24, 31.24], [-9.54, -3.88, 29.91], [-9.54, -3.88, 27.13], [-6.09, 5.24, 25.81], [-4.85, 0.83, 57.12], [-6.43, -0.76, 55.79], [-6.43, -0.75, 53.01], [-4.86, 0.84, 51.68], [-4.22, -1.34, 48.5], [-4.87, 0.82, 47.16], [-4.87, 0.82, 44.38], [-4.23, -1.34, 43.05], [-4.86, 0.84, 39.87], [-6.43, -0.76, 38.53], [-6.43, -0.75, 35.75], [-4.86, 0.84, 34.42], [-4.22, -1.34, 31.24], [-4.87, 0.83, 29.9], [-4.85, 0.85, 27.12], [-4.23, -1.34, 25.83], [-8.59, -0.11, 57.12], [-10.17, -1.7, 55.79], [-10.17, -1.69, 53.01], [-8.59, -0.1, 51.68], [-7.96, -2.28, 48.5], [-8.61, -0.12, 47.16], [-8.61, -0.12, 44.38], [-7.97, -2.28, 43.05], [-8.59, -0.1, 39.87], [-10.17, -1.7, 38.53], [-10.17, -1.69, 35.75], [-8.59, -0.1, 34.42], [-7.96, -2.28, 31.24], [-8.61, -0.12, 29.9], [-8.61, -0.15, 27.1], [-7.98, -2.32, 25.74], [-12.33, -1.05, 57.12], [-5.5, 3.0, 55.79], [-5.5, 3.01, 53.01], [-12.33, -1.04, 51.68], [-3.29, 2.42, 48.5], [-12.34, -1.06, 47.16], [-12.35, -1.06, 44.38], [-3.29, 2.42, 43.05], [-12.33, -1.04, 39.87], [-5.5, 3.0, 38.53], [-5.5, 3.01, 35.75], [-12.33, -1.04, 34.42], [-3.29, 2.42, 31.24], [-12.34, -1.06, 29.9], [-12.33, -1.06, 27.11], [-3.26, 2.43, 25.74], [-7.66, 3.66, 57.12], [-9.24, 2.06, 55.79], [-9.24, 2.07, 53.01], [-7.66, 3.66, 51.68], [-7.03, 1.48, 48.5], [-7.67, 3.64, 47.16], [-7.67, 3.64, 44.38], [-7.03, 1.48, 43.05], [-7.66, 3.66, 39.87], [-9.24, 2.06, 38.53], [-9.24, 2.07, 35.75], [-7.66, 3.66, 34.42], [-7.03, 1.48, 31.24], [-7.67, 3.64, 29.91], [-7.67, 3.64, 27.15], [-7.02, 1.48, 25.8]], "largest_force_eV_per_A": 0.038}, "run_times": ["structure search with the learned potential PET-MAD and D3 (276 atoms): 433 s on 16 vCPUs (AMD EPYC).", "r²SCAN+rVV10 potentials and edges of a bulk crystal in our DFT code, 2 runs (4 to 8 atoms): 6 to 7 s each on 16 vCPUs (AMD EPYC).", "HSE06 band edges of a bulk crystal in our DFT code, 2 runs (4 to 8 atoms): 6 to 10 s each on 16 vCPUs (AMD EPYC).", "r²SCAN+rVV10 relaxation of a slab in our DFT code, 3 runs (96 to 276 atoms): 28 to 1,327 s each on 16 vCPUs (AMD EPYC, Intel Xeon).", "r²SCAN+rVV10 single point of a slab in our DFT code, 3 runs (96 to 276 atoms): 51 to 601 s each on 16 vCPUs (AMD EPYC, Intel Xeon)."]}